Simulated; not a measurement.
{"formula": "V4CrFe", "space_group": "C2/m", "property": "magnetocrystalline anisotropy and orbital moments", "method": {"name": "r²SCAN with spin–orbit coupling, in the projected form, by second variation, summed by tetrahedra, without the spins' canting", "program": "dft", "known_error": "On 20 ferromagnetic metals in our tests, given their measured structures and orders, it had the measured easy direction for 16 and the anisotropy constant within a factor of two for 10, but another order can reverse its sign. r²SCAN has no unique form for spins that can tilt. On 60 random magnets with small cells, in the DFT code but with smearing, older PAW data and coarser k-meshes, the spin–orbit part in its multicollinear form, which we trust less, differed from the projected form's by a median of 21%, and had the other sign for 6."}, "notes": ["In the calculated order, spins are opposed in all of the Cr–V2 pairs at 2.50 Å and in all of the Fe–V2 pairs at 2.51 Å. An element's sites are numbered as they come in the structure. The real crystal's pattern can be another.", "The anisotropy is for 0 K, and includes the dipolar energy. We haven't tested the orbital moments against measurements.", "The remaining notes are on the crystal's structure and ground state.", "r²SCAN can give a metal moments that are too large, or that the real one lacks, and can choose the wrong order."], "caution": "Some of these results are doubtful; see the notes after them.", "structure": {"cell": {"a": 9.303, "b": 2.923, "c": 5.802, "beta": 108.2}, "sites": [["V", "4i", 0.3368, 0, 0.6692], ["V", "4i", 0.3389, 0, 0.1683], ["Cr", "2a", 0, 0, 0], ["Fe", "2c", 0, 0, 0.5]], "relaxed_in": "r²SCAN", "starting_structure": "a guess, made by putting other elements into another crystal's structure, and relaxing or resizing it with learned potentials"}, "values": {"anisotropy_constant_MJ_per_m3": 0.0033, "anisotropy_energy_meV_per_magnetic_atom": 0.0003, "easy_axis": "b", "hard_axis": "[201]", "direction_is_clear_of_the_k_point_error": false, "orbital_moments_μB": {"spins along b": {"V1": -0.012, "V2": -0.012, "Cr": -0.004, "Fe": 0.028}, "spins along [0.01 0 1]": {"V1": -0.012, "V2": -0.011, "Cr": -0.005, "Fe": 0.029}}}, "ground_state": {"method": "r²SCAN", "program": "dft", "energy_above_hull_meV_per_atom": 0, "magnetic_order": "antiferromagnetic", "kind_of_order_is_decided_in_this_method": false}, "notes_on_the_results": {"notes": ["Spin–orbit coupling is added to the collinear state by second variation. In r²SCAN the spin moments within atomic spheres are V1 ±0.70, V2 ±0.66, Cr ±0.95, Fe ±1.60 μB. The magnetic atoms are taken to be those of V1, V2, Cr and Fe.", "The easiest direction comes out as b. Spins along [0.01 0 1] cost 0.0003 meV per magnetic atom more, and along [201], the hardest, 0.0095. The barrier between the first two is K = 0.0033 MJ/m³, to within about 0.0024 from the k-points and how they are summed. K is too near its error, so which direction is easier isn't settled.", "In meV per magnetic atom, the energy along [0.01 0 1] less that along b is made of +0.0007 from spin–orbit coupling in second variation with smearing, −0.0004 from removing the smearing and −0.0001 from the dipolar fields between the atoms (without a sample's shape). Half the change in each element's spin–orbit energy is V −0.0014, Cr +0.0004, Fe +0.0016. That splits what two elements cause together equally between them, and would add up to the first part if second order were exact. The shares leave out what removing the smearing adds, so they are at best a rough guide to which element causes the anisotropy.", "Orbital moments are means over a site's atoms, projected on orthogonalised (Löwdin) atomic orbitals, in second variation, and positive where parallel to the atom's spin.", "The elements' parts nearly cancel, so second variation may be far off a self-consistent result.", "The dipolar part is summed over the spin density of the run without spin–orbit coupling. It leaves out each atom's field on itself, taking an atom to be all the points that lie nearest to it. With touching spheres as the atoms, it would be −0.0002 meV per magnetic atom, in place of −0.0001.", "In its projected form, r²SCAN sees the spin density only along the direction that is being tested, so a tilt of the spins away from that direction has no exchange field. Symmetry lets the spins cant when they lie along some of these directions. The projected form leaves out the energy of that canting, which can exceed the whole anisotropy, and reverse its sign.", "The finest k-mesh has 2,400 points. The directions' energies are summed on it by tetrahedra, which have no smearing but converge more slowly with the k-mesh. The density, the spin and orbital moments and the elements' shares have a Gaussian smearing of 0.1 eV. The PAW data and the cutoff, of 561 eV, are the defaults of the DFT code.", "The remaining notes are on the crystal's structure and ground state.", "The magnetic order is undecided, since the lowest states are too close to rank with confidence."]}, "run_times": {"this_property": ["r²SCAN single point (12 atoms, 300 k-points, spin-polarised): 42 s on 8 vCPUs (Intel Xeon).", "NumPy and SciPy, dipolar sum over the spin density: 5 s on 8 vCPUs (Intel Xeon).", "r²SCAN single point with force-theorem magnetic anisotropy, continued from the converged state (12 atoms, 300 k-points, 2,400-point k-mesh for the non-self-consistent bands, spin-polarised): 6.9 min on 8 vCPUs (Intel Xeon).", "Together these used 61 vCPU-minutes."]}}